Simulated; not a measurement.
{"formula": "Ba2Cu2PaS5", "space_group": "C2/m", "property": "effective masses", "method": {"name": "r²SCAN without spin–orbit coupling or phonons, as the bare bands' conductivity masses, averaged over each edge's carriers at 300 K", "program": "The DFT code and BoltzTraP2 26.3.1", "known_error": "Our tests don't cover masses that fail their checks, or that are from a gap under 0.1 eV."}, "notes": ["Carrier masses, by BoltzTraP2 on the DFT code's bands in r²SCAN without spin–orbit coupling, whose gap is 0.06 eV. They are averaged over the carriers in all of a band edge's valleys at 300 K, with one relaxation time. The figures in these notes are only a guide, and aren't given as values.", "In reality an actinide's 5f bands are much changed by spin–orbit coupling and by correlation, which are left out, so the figures for any edge that is made of them are only a rough guide.", "The remaining notes are on the crystal's structure and ground state.", "Few compounds of Pa have been made, so a missing competing phase is likelier than usual.", "A partly filled 5f shell has several states in r²SCAN, and a calculation can end in one that is up to 0.1 eV per atom above the lowest, with another gap and another ranking of the magnetic orders.", "r²SCAN puts the filled 5f levels of protactinium too high and the empty ones too low, so the real gap may be much wider than r²SCAN's.", "r²SCAN can choose the wrong magnetic order, or give one to a crystal that really has none."], "caution": "Some of these results are doubtful; see the notes after them.", "structure": {"cell": {"a": 13.727, "b": 4.036, "c": 9.375, "beta": 115.87}, "sites": [["Ba", "4i", 0.1762, 0, 0.7006], ["Cu", "4i", 0.4478, 0, 0.7022], ["Pa", "2a", 0, 0, 0], ["S", "2d", 0, 0.5, 0.5], ["S", "4i", 0.1439, 0, 0.3076], ["S", "4i", 0.388, 0, 0.0682]], "relaxed_in": "r²SCAN", "starting_structure": "a guess, made by putting other elements into another crystal's structure, and relaxing or resizing it with learned potentials"}, "values": {"electron_mass_mₑ": null, "hole_mass_mₑ": null}, "ground_state": {"method": "r²SCAN", "program": "dft", "energy_above_hull_meV_per_atom": 0, "magnetic_order": "antiferromagnetic"}, "notes_on_the_results": {"notes": ["Electrons: 0.83 mₑ along b, 2.96 normal to the ab plane and 7.94 along a, with a harmonic mean of 1.79. Their density-of-states mass, with all bands and valleys, is 1.53 mₑ. At the edge's own wavevector, the next band of its spin lies 0.26 eV higher. Among the states within 0.1 eV of the edge, that vertical distance falls to about 0.06 eV.", "Holes: 0.27 mₑ along b, 1.10 along c and 2.64 normal to the bc plane, with a harmonic mean of 0.59. Their density-of-states mass, with all bands and valleys, is 1.06 mₑ. At the edge's own wavevector, the next band of its spin lies 1.29 eV lower. Among the states within 0.1 eV of the edge, that vertical distance falls to about 1.21 eV.", "The magnetic cell is twice as large as the crystal's primitive cell. That folds the bands, so the next band can be the same one, brought from another wavevector.", "With a gap under 0.1 eV the masses are unsure, since a slight error in the levels could close it, or change a light mass greatly.", "The remaining notes are on the crystal's structure and ground state.", "The ground state's moments on protactinium are the spins alone, without the orbital moments that spin–orbit coupling brings. The real moments on protactinium, and their order, may be quite different, or they may vanish."]}, "run_times": {"this_property": ["r²SCAN single point with band energies, 6 runs (20 atoms, 240 k-points, spin-polarised): from 22 s (bands at 36 k-points) to 4.0 min (bands at 320 k-points) on 16 vCPUs, summing to 12 min.", "BoltzTraP2, band interpolation and Boltzmann transport (20 atoms, 14 bands, 390 irreducible k-points): 19 s on 4 vCPUs (Intel Xeon).", "Together these used 3.2 vCPU-hours."]}}